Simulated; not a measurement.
{"series": "added HF (1 for each (1×1) cell), on bare (110) faces of the class: oxide", "what_changes": "the material, and with it the slab's cell and thickness", "about": "These values are gathered from the members' own records, and the series may have further members that aren't given here. A pair of members is compared in the methods that have both. The methods disagree on it if two put it in opposite orders, each by more than any stated margin, and it's otherwise too close to tell if one is within that margin. Signs are counted likewise. A percentage is null where the mean size is within the margin. Agreement between methods doesn't show that they're right.", "quantities": [{"quantity": "the mean energy of HF(g) → HF(surface, split or whole), in eV", "methods_and_checks": ["r²SCAN+rVV10, on the lowest structures that a search on learned potentials and DFT's relaxations found. A mean or a change counts from the starting surface. RPBE, rev-vdW-DF2 and HSE06 are single points on the r²SCAN+rVV10 structures and lattice, and of those only rev-vdW-DF2 has dispersion. The cell keeps the untreated lattice, so a modified layer can be strained. Energies have no zero-point, thermal or spin–orbit terms, and none is a barrier. These values haven't been checked against measurements."], "members": [{"member": "bare rutile GeO₂(110), at 5.6 per nm²", "note": "The added atoms lie on the surface, and break none of its back bonds. Still whole: 0 of the 6 HF.", "r²SCAN+rVV10": -1.68, "RPBE": -0.82, "rev-vdW-DF2": -1.37, "HSE06": -1.33}, {"member": "bare rutile SnO₂(110), at 4.7 per nm²", "note": "The added atoms lie on the surface, and break none of its back bonds. Still whole: 0 of the 6 HF.", "r²SCAN+rVV10": -2.12, "RPBE": -1.31, "rev-vdW-DF2": -1.78, "HSE06": -1.79}, {"member": "bare rutile TiO₂(110), at 5.2 per nm²", "note": "Back bonds broken in the cell: 6. Added atoms that lie beneath a neighbour, other than H on N, O or a halogen: 0. Still whole: 0 of the 6 HF. New bonds among the surface's own atoms: 3 Ti–O. Formed, and still on the surface: 3 H₂O (3 bonded to an atom of the surface).", "r²SCAN+rVV10": -1.54, "RPBE": -0.84, "rev-vdW-DF2": -1.32, "HSE06": -1.23}], "agreement": {"margin": 0.03, "all methods": {"on_each_member's_sign": {"agree": 3, "disagree": 0}, "on_each_pair's_order": {"agree": 2, "disagree": 0, "too_close_to_tell": 1}}, "RPBE against r²SCAN+rVV10": {"on_each_member's_sign": {"agree": 3, "disagree": 0}, "on_each_pair's_order": {"agree": 2, "disagree": 0, "too_close_to_tell": 1}, "mean_difference": 0.79, "mean_absolute_difference_as_percent_of_the_mean_size": 44.4, "mean_absolute_difference_in_changes_between_members_as_percent_of_their_mean_size": 27.6}, "rev-vdW-DF2 against r²SCAN+rVV10": {"on_each_member's_sign": {"agree": 3, "disagree": 0}, "on_each_pair's_order": {"agree": 3, "disagree": 0}, "mean_difference": 0.29, "mean_absolute_difference_as_percent_of_the_mean_size": 16.3, "mean_absolute_difference_in_changes_between_members_as_percent_of_their_mean_size": 20.7}, "HSE06 against r²SCAN+rVV10": {"on_each_member's_sign": {"agree": 3, "disagree": 0}, "on_each_pair's_order": {"agree": 3, "disagree": 0}, "mean_difference": 0.33, "mean_absolute_difference_as_percent_of_the_mean_size": 18.5, "mean_absolute_difference_in_changes_between_members_as_percent_of_their_mean_size": 6.9}}}, {"quantity": "the rise of the vacuum level over the slab's inside, in eV", "methods_and_checks": [{"for": ["bare rutile GeO₂(110), at 5.6 per nm²", "bare rutile SnO₂(110), at 4.7 per nm²"], "about": "r²SCAN+rVV10, on the lowest structures that a search on learned potentials and DFT's relaxations found. A mean or a change counts from the starting surface. RPBE, rev-vdW-DF2 and HSE06 are single points on the r²SCAN+rVV10 structures and lattice, and of those only rev-vdW-DF2 has dispersion. The cell keeps the untreated lattice, so a modified layer can be strained. Energies have no zero-point, thermal or spin–orbit terms, and none is a barrier. These values haven't been checked against measurements."}, {"for": ["bare rutile TiO₂(110), at 5.2 per nm²"], "about": "r²SCAN+rVV10, on the lowest structures that a search on learned potentials and DFT's relaxations found. A mean or a change counts from the starting surface. RPBE, rev-vdW-DF2 and HSE06 are single points on the r²SCAN+rVV10 structures and lattice, and of those only rev-vdW-DF2 has dispersion. The cell keeps the untreated lattice, so a modified layer can be strained. Energies have no zero-point, thermal or spin–orbit terms, and none is a barrier. These values haven't been checked against measurements. A rebuilt layer's shift of levels depends on the structure that its search ended in, which all the methods share. In 76 such layers a second search moved it by a mean 22% (0.24 eV) in r²SCAN+rVV10, and by up to 2 eV, with a change of sign. It moved 78 plain overlayers' shifts by a mean 4%, and seven of those by 0.05 to 0.5 eV."}], "members": [{"member": "bare rutile GeO₂(110), at 5.6 per nm²", "r²SCAN+rVV10": -0.21, "RPBE": -0.14, "rev-vdW-DF2": -0.19, "HSE06": -0.18}, {"member": "bare rutile SnO₂(110), at 4.7 per nm²", "r²SCAN+rVV10": 0.22, "RPBE": 0.32, "rev-vdW-DF2": 0.28, "HSE06": 0.23}, {"member": "bare rutile TiO₂(110), at 5.2 per nm²", "r²SCAN+rVV10": -0.07, "RPBE": -0.03, "rev-vdW-DF2": -0.09, "HSE06": -0.05}], "agreement": {"margin": 0.03, "all methods": {"on_each_member's_sign": {"agree": 2, "disagree": 0, "too_close_to_tell": 1}, "on_each_pair's_order": {"agree": 3, "disagree": 0}}, "RPBE against r²SCAN+rVV10": {"on_each_member's_sign": {"agree": 2, "disagree": 0, "too_close_to_tell": 1}, "on_each_pair's_order": {"agree": 3, "disagree": 0}, "mean_difference": 0.07, "mean_absolute_difference_as_percent_of_the_mean_size": 42.0, "mean_absolute_difference_in_changes_between_members_as_percent_of_their_mean_size": 14.0}, "rev-vdW-DF2 against r²SCAN+rVV10": {"on_each_member's_sign": {"agree": 3, "disagree": 0}, "on_each_pair's_order": {"agree": 3, "disagree": 0}, "mean_difference": 0.02, "mean_absolute_difference_as_percent_of_the_mean_size": 20.0, "mean_absolute_difference_in_changes_between_members_as_percent_of_their_mean_size": 18.6}, "HSE06 against r²SCAN+rVV10": {"on_each_member's_sign": {"agree": 3, "disagree": 0}, "on_each_pair's_order": {"agree": 3, "disagree": 0}, "mean_difference": 0.02, "mean_absolute_difference_as_percent_of_the_mean_size": 12.0, "mean_absolute_difference_in_changes_between_members_as_percent_of_their_mean_size": 4.7}}}]}